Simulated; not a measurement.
{"reaction": "SiCl3(CH2CH2CH3) + Si(O)(OSiH3)3 → SiCl3(CH2CHCH3) + Si(OH)(OSiH3)3", "site": "Si(O)(OSiH3)3 stands for a non-bridging oxygen, which is an Si–O radical. The surface is silica.", "what": "Abstraction. It breaks C–H, and makes O–H.", "about": "In area-selective deposition, unwanted growth often starts at a few sites or flaws of the surface that should stay bare. This is one first reaction at such a site, of a precursor, a fragment of one, an inhibitor, a co-reactant or a by-product. The second reactant is a small molecule that stands for one site of a surface, and its other groups only cap the bonds that would go on into the solid. It's free in the gas, so it lacks the solid's stiffness, crowding and neighbouring sites, and a cap that bends round and binds can set a value or a trend. Each molecule is taken as a monomer, though some dimerise, as many of Al's do. The entropies and rates are those of two free molecules, so they don't give a chance of sticking to a surface. The reaction was listed by rule, so the same pair may react faster in another way, and its molecules may never have been made. A complex may be held by a cap, and needn't be the lowest. Formulas show which atoms were joined at the start, and no multiple bonds.", "method": {"program": "PySCF 2.15.1, in Gaussian basis sets with density fitting. Elements beyond Kr have scalar-relativistic core potentials, and lighter ones no relativity.", "search": "The learned potential OrbMol-v2 searched each molecule's shapes, conformers and spins. It sought the path from random guesses with the bonds half made, and by drawing the free molecules together, and followed each saddle down on both sides. Isomers of one complex are taken to interconvert freely.", "structures": "The lowest few forms of each molecule and the lowest path's saddles were relaxed in ωB97X-D3(BJ), in def2-TZVP with def2-SVP on C and H. So were that path's intermediates, and the reactants' complex and the deepest one where the potential binds them by over 34 kJ/mol, in one whole spin. That functional also gave the harmonic vibrations (by finite differences), the dipoles, the Mayer bond orders and the Hirshfeld charges, whose free atoms are spherical, spin-restricted Hartree–Fock ones.", "energies": "Single points on those structures in def2-TZVPD, with no counterpoise correction. ωB97M-V is the main method, and each molecule has the spin that is lowest in it. Open shells are unrestricted, and so is a singlet saddle, pair's complex or molecule with a partly filled d shell, where ωB97X-D3(BJ) finds that lower. Those states were tested for stability only in that functional, from which the others start. The d⁰ molecules of Cr, Ru and Os were tested too, unless a doubt says otherwise, but are taken as open shells only where all four functionals prefer that by 8 kJ/mol or more, since exact exchange favours it. Other singlet molecules are restricted and untested. r²SCAN has no exact exchange, and usually puts barriers too low. Spin–orbit coupling is left out, but for the levels of free O, OH and halogen atoms, which are from separate first-order PBE0 runs in our DFT code.", "CCSD(T)": "On restricted Hartree–Fock orbitals with a frozen core, in def2-TZVPP, plus MP2's change on going to def2-QZVPP. It isn't extrapolated to a complete basis. Transition metals' outer s and p shells, and the d shells of Ga to Br and In to I, are correlated in these valence bases with no counterpoise correction, which overbinds their saddles and complexes (by up to 26 kJ/mol, or 39%, in a few tests in MP2).", "thermal_terms": "Ideal gases at 1 bar, of rigid rotors with unscaled harmonic vibrations, each in one conformer. The entropy of modes under about 100 cm⁻¹ is damped by Grimme's formula. All the methods share these terms.", "rates": "Transition-state theory from the free reactants over each saddle, with Eckart's tunnelling. That is in series with their meeting, as hard spheres 5 Å across, and with the products' parting, by detailed balance with such a meeting (or for a single product, with its falling apart at kT/h). They're forward rates, in the limit of high pressure, with any complex in a steady state. An error of 10 kJ/mol changes one eightfold at 300 °C. The shared entropies' error can be tenfold too, and isn't in the spread."}, "known_errors": ["Against measurements on small molecules, ωB97M-V missed three of our five marks. Its reaction enthalpies are off by 7 kJ/mol on average (8%) in 27 cases with no transition metal, which passed, and by 20 (24%) in 14 with one, which missed. Its 16 rates of abstraction are off threefold on average, which passed. Its 12 other rates are off twentyfold, and their changes between like cases by 106%, which missed. The worst are its only two of transition metals: Ti(NMe2)4 with NH3 is ten million times too slow, for no known reason, and Fe(CO)4 with H2, which changes spin, 20,000 times too fast. Its 20 activation energies are off by 7 kJ/mol (42%), which missed. In that order CCSD(T), which lacks that Ti case, is off by 6%, 16%, elevenfold, eightfold and 21%. Four more cases have no calculated rate. Nearly all the rates are of silanes and germanes, and none is of Mo, W, Ru, Rh or Ir, nor of an exchange between centres, a silylation, an addition to an oxo or a transfer of O.", "In 47 random cases with a rate, most of them small, a separate search from other random starts gave one over ten times higher in 1 (2%), by 300,000 times, and over ten times lower in 2.", "DFT refines only the potential's lowest saddle for a stage, unless that fails. ", "No site's model was checked against a measurement on a surface. So a small difference between two sites may be chance."], "molecules": {"SiCl3(CH2CH2CH3)": {"spin": "singlet", "reacting_bonds": ["C–H 1.10 Å, order 0.95"], "charges_e": ["C -0.07"], "dipole_D": 2.25, "symmetry_number": 1}, "Si(O)(OSiH3)3": {"spin": "doublet", "dipole_D": 1.33, "symmetry_number": 1}, "SiCl3(CH2CHCH3)": {"spin": "doublet", "dipole_D": 1.97, "symmetry_number": 1}, "Si(OH)(OSiH3)3": {"spin": "singlet", "reacting_bonds": ["O–H 0.96 Å, order 0.93"], "charges_e": ["O -0.31"], "dipole_D": 0.85, "symmetry_number": 1}}, "reaction_enthalpy_at_298_K_kJ_mol": {"ωB97M-V": -104.1, "PW6B95-D3(BJ)": -103.5, "PBE0-D3(BJ)": -107.4, "r²SCAN-D4": -110.5, "CCSD(T)": -109.0, "range": "7.0 kJ/mol, 7% of their mean size", "signs": "agree"}, "of_which_zero_point_kJ_mol": -8.1, "reaction_entropy_at_298_K_J_mol_K": 18.4, "ωB97M-V_reaction_free_energy_at_1_bar_kJ_mol": {"100 °C": -111.2, "200 °C": -113.6, "300 °C": -116.2, "400 °C": -119.0}, "paths": [{"whole_spin": "doublet", "tries": 224, "path": "The lowest found. A lower one may exist.", "stages": [{"saddle_between": "the reactants' complex and the products' complex, by descents on the potential, whose saddle is like this one", "imaginary_mode_cm-1": "176i", "enthalpy_over_the_free_reactants_at_298_K_kJ_mol": {"ωB97M-V": -21.8, "PW6B95-D3(BJ)": -30.6, "PBE0-D3(BJ)": -32.6, "r²SCAN-D4": -38.3, "range": "16.5 kJ/mol, 54% of their mean size", "signs": "agree"}, "of_which_zero_point_kJ_mol": -2.5, "entropy_at_298_K_J_mol_K": -220.4, "parting": ["C–H 1.15 Å, order 0.77"], "forming": ["O–H 1.55 Å, order 0.17"], "charge_on_the_first_reactants_atoms_e": 0.16, "spin_on_them": 0.23, "structure_Å": "C 0.00 0.00 0.00; H 1.02 -0.39 0.11; H -0.63 -0.80 -0.42; H 0.03 0.83 -0.73; C -0.55 0.48 1.34; H -0.51 -0.42 2.05; H 0.12 1.24 1.78; C -1.99 0.98 1.29; H -2.68 0.18 0.98; H -2.08 1.79 0.54; Si -2.61 1.69 2.88; Cl -1.38 3.18 3.51; Cl -2.72 0.28 4.35; Cl -4.47 2.47 2.61; O -0.03 -1.58 2.96; Si 1.24 -0.86 3.75; O 2.35 -0.35 2.68; Si 3.24 1.03 2.54; H 4.25 0.80 1.48; H 3.92 1.34 3.82; H 2.36 2.16 2.16; O 0.80 0.42 4.64; Si 0.35 0.63 6.21; H -0.42 1.89 6.31; H -0.48 -0.51 6.67; H 1.57 0.72 7.06; O 1.82 -2.03 4.72; Si 2.19 -3.63 4.64; H 2.71 -3.96 3.29; H 0.98 -4.44 4.92; H 3.23 -3.90 5.67"}], "lowest_complexes_found": [{"what": "the products' complex", "enthalpy_over_the_free_reactants_at_298_K_kJ_mol": {"ωB97M-V": -131.9, "PW6B95-D3(BJ)": -135.0, "PBE0-D3(BJ)": -136.8, "r²SCAN-D4": -136.4, "range": "4.9 kJ/mol, 4% of their mean size", "signs": "agree"}, "entropy_at_298_K_J_mol_K": -193.6, "parting": ["C–H 5.25 Å, order 0.00"], "forming": ["O–H 0.96 Å, order 0.92"], "charge_on_the_first_reactants_atoms_e": 0.27, "spin_on_them": 1.0}, {"what": "the reactants' complex", "enthalpy_over_the_free_reactants_at_298_K_kJ_mol": {"ωB97M-V": -26.7, "PW6B95-D3(BJ)": -31.6, "PBE0-D3(BJ)": -26.2, "r²SCAN-D4": -24.8, "range": "6.8 kJ/mol, 25% of their mean size", "signs": "agree"}, "entropy_at_298_K_J_mol_K": -205.9, "parting": ["C–H 1.10 Å, order 0.95"], "forming": ["O–H 2.77 Å, order 0.00"], "charge_on_the_first_reactants_atoms_e": 0.11, "spin_on_them": 0.04}]}], "rates": {"°C": [100, 200, 300, 400], "log10_rate_constant_cm3_per_molecule_and_s": {"ωB97M-V": [-14.9, -15.5, -15.8, -16.0], "PW6B95-D3(BJ)": [-13.7, -14.5, -15.0, -15.3], "PBE0-D3(BJ)": [-13.4, -14.3, -14.8, -15.1], "r²SCAN-D4": [-12.6, -13.6, -14.3, -14.7], "range": [2.3, 1.9, 1.5, 1.3]}, "ωB97M-V_log10_chance_per_collision": [-5.3, -5.9, -6.2, -6.5], "ωB97M-V_limited_at_300_°C_by": "a saddle", "ωB97M-V_tunnelling_factor_at_the_highest_saddle": [1.0, 1.0, 1.0, 1.0]}, "doubts": ["Some of these results are doubtful; see the notes after them."], "notes_on_the_results": {"doubts": ["DFT didn't confirm the potential's lowest saddle for a stage of the doublet path, so the one given is from its next, which was up to 39 kJ/mol higher.", "Its highest saddle lies below the free reactants in electronic energy, where transition-state theory overstates the rate. No barrier was sought on the way into the complex before it."]}, "run_times": ["search over shapes, conformers and spins, with the learned potential OrbMol-v2, 4 runs (13 to 18 atoms): 18 to 70 s each on 4 vCPUs (AMD EPYC, Intel Xeon).", "ωB97X-D3(BJ) relaxations and vibrations, and single points in four functionals, in PySCF, 2 runs (13 to 14 atoms): 528 to 895 s each on 8 vCPUs (AMD EPYC).", "ωB97X-D3(BJ) relaxations and vibrations, and single points in four functionals, in PySCF, 2 runs (17 to 18 atoms): 841 to 2,027 s each on 16 vCPUs (AMD EPYC, Intel Xeon).", "search for a reaction's path, with the learned potential OrbMol-v2, 2 runs (31 atoms): 627 to 638 s each on 16 vCPUs (Intel Xeon).", "ωB97X-D3(BJ) saddle search and vibrations, and single points in four functionals, in PySCF (31 atoms): 37,581 s on 32 vCPUs (AMD EPYC).", "ωB97X-D3(BJ) relaxation of a complex, its vibrations, and single points in four functionals, in PySCF, 2 runs (31 atoms): 10,600 to 19,183 s each on 32 vCPUs (AMD EPYC).", "CCSD(T) in a triple-zeta basis, and MP2 in that and a quadruple-zeta one, in PySCF (14 atoms): 1,480 s on 16 vCPUs (Intel Xeon).", "CCSD(T) in a triple-zeta basis, and MP2 in that and a quadruple-zeta one, in PySCF, 3 runs (13 to 18 atoms): 2,773 to 15,304 s each on 32 vCPUs (AMD EPYC, Intel Xeon)."]}